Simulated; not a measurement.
{"material": "I4₁/amd In₂S₃(001) on I-42m Cu₂ZnGeS₄(001)", "family": "junctions of semiconductors and insulators", "design": {"substrate": "Cu2ZnGeS4", "film": "In2S3", "fit": 1}, "method": "One abrupt interface between two stoichiometric slabs in vacuum, at 0 K, with the film strained to the substrate. Indices are on the axes of each space group's standard setting. Each crystal was relaxed beforehand in r²SCAN+rVV10 in VASP. The learned potential PET-MAD ranked its faces and endings, and with D3 chose the arrangement, and but for magnetic metals and some other magnets set the film's thinning and inner displacements and each slab's far face, which DFT holds as they are. r²SCAN+rVV10 in our DFT code (PAW, 480 eV, dipole correction) relaxed up to 6 Å on each side of the interface, and the same atoms of each slab alone, for up to three pairs of endings. The values are those of the pair with the highest work of separation less the cost of its two cuts, which is the potential's less what the bare slabs gain in DFT. Band edges are those of the unstrained bulk crystals in HSE06, plus any spin–orbit shift from r²SCAN in VASP, lined up by the atoms' potentials in each slab's middle, and followed to the interface along any field there.", "check_against_measurements": {"summary": "The valence offsets were compared with published measurements on 103 pairs, whatever face was measured, and the conduction offsets on 40, many of them derived from measured gaps. They were 0.91 and 0.93 eV off (root mean square). Half of the valence offsets were within 0.38 eV, but 19 missed by over 1 eV, and the worst by 3.9 eV. Sorted afterwards, those with a face that is said to be made neutral by a partly filled plane, or with a warning of a field, did no better than predicting no change, and those with a gap of over 6 eV were about 1.2 eV off. The work and the dipole are unchecked. About a fifth of the library was added after this comparison: most of its magnets, ordered alloys and semimetals, every crystal of over 24 atoms, and those with Pr, Nd or a noble gas.", "properties": {"valence offset": {"bar": "missed, with a mean error in a change of 0.92 eV, against a bar of 0.35 and 1.76 for predicting no change", "least_change_taken_as_resolved": "0.95 eV"}, "conduction offset": {"bar": "missed, with a mean error in a change of 0.70 eV, against a bar of 0.35 and 1.42 for predicting no change", "least_change_taken_as_resolved": "0.95 eV"}}}, "warnings": ["Only those faces of In₂S₃ that have small cells were tried, so it may have one of lower energy.", "Nothing tests how far the two crystals would react in time, or whether this interface could be grown. Other faces, endings or oxygen contents can give very different values."], "caution": "Some of these results are doubtful; see the notes after them.", "substrate": {"formula": "Cu2ZnGeS4", "space_group": "I-42m", "lattice_lengths_A": [5.262, 5.262, 10.58], "face": "(001)", "cells_in_the_ending": 1, "outer_planes_before_relaxing": "Cu, S₂ at 1.3 Å, ZnGe at 2.6 Å (the cut goes through a plane of Cu₂, and leaves it partly filled, with Cu)", "on_the_relaxed_bare_face": "each element's outermost atom lies at a depth of 0.0 Å for Cu, 0.3 Å for S, 1.6 Å for Zn and 1.7 Å for Ge", "hse06_gap_eV": 1.66, "r2scan_rvv10_gap_without_spin_orbit_coupling_eV": 0.8, "spin_orbit_coupling_included": true, "bare_ionisation_energy_eV": 5.42, "bare_electron_affinity_eV": 3.75}, "film": {"formula": "In2S3", "space_group": "I4_1/amd", "lattice_lengths_A": [7.643, 7.643, 32.488], "face": "(001)", "cells_in_the_ending": 1, "outer_planes_before_relaxing": "In₂S₄, In at 1.3 Å, In₂S₄ at 2.8 Å", "on_the_relaxed_bare_face": "each element's outermost atom lies at a depth of 0.0 Å for S and 0.6 Å for In", "note": "The lattice lengths are the unstrained crystal's, and the bare levels the strained film's.", "hse06_gap_eV": 1.93, "r2scan_rvv10_gap_without_spin_orbit_coupling_eV": 1.45, "spin_orbit_coupling_included": true, "bare_ionisation_energy_eV": 6.74, "bare_electron_affinity_eV": 4.81}, "fit": "1 cell of In₂S₃(001) on 2 of Cu₂ZnGeS₄(001), with [100] along [110], in 55.4 Å² and 140 atoms; the film is strained by −2.6% and −2.6% in the plane and +3.4% along its normal", "values": {"valence_offset_eV": -1.23, "conduction_offset_eV": -0.96, "work_of_separation_J_per_m2": 0.68, "shortest_distance_across_A": 2.33, "interface_dipole_eV": 0.09, "alignment": "staggered (type II), with the lower conduction edge in In₂S₃ and the higher valence edge in Cu₂ZnGeS₄"}, "standard_errors": {"valence_offset_eV": 0.2, "conduction_offset_eV": 0.2, "interface_dipole_eV": 0.2}, "definitions": {"valence_offset_eV": "The film's valence edge less the substrate's.", "conduction_offset_eV": "The film's conduction edge less the substrate's.", "work_of_separation_J_per_m2": "The energy to part the interface into two relaxed slabs, with the film still strained.", "shortest_distance_across_A": "The shortest distance between an atom of the substrate and one of the film.", "interface_dipole_eV": "How far joining raises the film's levels against the substrate's, from where a common vacuum level puts them.", "standard_errors": "Rough allowances for tied endings, a field in a slab, charge in r²SCAN's bands or a semimetal's gap on the k-mesh. They aren't statistical, and leave out the method's own error."}, "search": ["the learned potential PET-MAD, with D3's dispersion, relaxed 32 placings, and has a work of separation of 0.71 J/m² for this one", "Cu₂ZnGeS₄ ends, before relaxing and in one cell of its face, in Cu, S₂ at 1.3 Å, ZnGe at 2.6 Å (the cut goes through a plane of Cu₂, and leaves it partly filled, with Cu)", "In₂S₃ ends, before relaxing and in one cell of its face, in In₂S₄, In at 1.3 Å, In₂S₄ at 2.8 Å"], "other_endings": [], "bonding": "shortest distance across 2.33 Å (S–Cu, the film's atom first); contacts within 1.17 times their covalent radii and 0.7 Å of both atoms' shortest: S–Cu 5.4 per nm² at 2.33–2.52 Å, In–S 3.6 per nm² at 2.81 Å, In–Cu 3.6 per nm² at 3.06–3.14 Å", "structure": {"cell_A": [[5.262, 5.262, 0.0], [-5.262, 5.262, 0.0], [0.0, 0.0, 64.0]], "symbols": "Cu S S Zn Ge S S Cu Cu S S Zn Ge S S Cu Cu S S Zn Ge S S Cu Cu S S Zn Ge S S Cu Cu S S Zn Ge S S Cu Cu S S Zn Ge S S Cu Cu S S Zn Ge S S Cu Cu S S Zn Ge S S Cu Cu S S Zn Ge S S Cu Cu S S Zn Ge S S Cu S S In In S S In S S In In S S In S S In In S S S S In In S S In S S In In S S In S S In In S S S S In In S S In S S In In S S In S S In In S S", "substrate_atoms": 80, "positions_from_the_learned_potential_A": [[-2.64, 5.27, 7.27], [1.22, 1.54, 7.53], [-1.23, 9.0, 7.53], [-0.0, 0.0, 8.86], [2.63, 2.63, 8.91], [1.36, 3.93, 10.26], [-1.36, 6.61, 10.26], [0.0, 2.63, 11.54], [-2.63, 5.27, 11.56], [3.99, 3.99, 12.86], [1.28, 1.28, 12.86], [2.63, 2.63, 14.2], [0.0, 0.0, 14.2], [-1.28, 6.54, 15.55], [1.28, 3.99, 15.55], [-2.63, 5.26, 16.85], [0.0, 2.63, 16.85], [1.36, 1.36, 18.15], [3.91, 3.91, 18.15], [0.0, 0.0, 19.49], [2.63, 2.63, 19.49], [1.36, 3.91, 20.84], [-1.36, 6.62, 20.84], [0.0, 2.63, 22.14], [-2.63, 5.26, 22.14], [3.99, 3.99, 23.44], [1.28, 1.28, 23.44], [2.63, 2.63, 24.78], [0.0, 0.0, 24.78], [-1.28, 6.54, 26.13], [1.28, 3.99, 26.13], [-2.63, 5.26, 27.4], [0.01, 2.62, 27.44], [-3.91, 6.57, 28.7], [-1.39, 9.14, 28.77], [0.07, 10.43, 30.09], [-2.62, 7.77, 30.1], [1.15, 3.71, 31.33], [-1.35, 6.63, 31.5], [2.4, 5.41, 31.66], [2.62, 5.27, 7.27], [1.22, 6.8, 7.53], [-1.23, 3.74, 7.53], [-0.0, 5.27, 8.86], [-2.63, 2.63, 8.91], [-3.9, 3.93, 10.26], [3.9, 6.61, 10.26], [0.0, 7.89, 11.54], [2.63, 5.27, 11.56], [-1.28, 3.99, 12.86], [1.28, 6.54, 12.86], [-2.63, 2.63, 14.2], [0.0, 5.26, 14.2], [-1.28, 1.28, 15.55], [-3.99, 3.99, 15.55], [2.63, 5.26, 16.85], [0.0, 7.89, 16.85], [1.36, 6.62, 18.15], [-1.36, 3.91, 18.15], [0.0, 5.26, 19.49], [-2.63, 2.63, 19.49], [-3.91, 3.91, 20.84], [-1.36, 1.36, 20.84], [0.0, 7.89, 22.14], [2.63, 5.26, 22.14], [-1.28, 3.99, 23.44], [1.28, 6.54, 23.44], [-2.63, 2.63, 24.78], [0.0, 5.26, 24.78], [-1.28, 1.28, 26.13], [-3.99, 3.99, 26.13], [2.64, 5.26, 27.45], [-0.01, 7.9, 27.45], [1.39, 6.65, 28.75], [-1.34, 3.94, 28.69], [-0.07, 5.35, 30.07], [-2.64, 2.75, 30.08], [1.36, 9.15, 31.49], [-1.21, 1.48, 31.32], [-2.6, 5.23, 32.86], [-1.16, 3.79, 56.72], [1.23, 1.4, 56.73], [1.35, 3.91, 56.11], [3.98, 6.54, 56.1], [3.92, 3.97, 56.18], [1.41, 6.48, 56.18], [-2.6, 5.23, 55.3], [1.4, 3.95, 53.56], [3.94, 6.49, 53.56], [-1.23, 9.11, 53.6], [1.29, 6.59, 53.6], [-3.89, 3.93, 53.55], [-1.31, 6.51, 53.55], [0.03, 2.6, 52.07], [-1.27, 9.16, 51.01], [1.34, 6.55, 51.01], [1.25, 9.08, 50.84], [-1.18, 6.64, 50.83], [-1.38, 4.0, 50.63], [-3.82, 6.45, 50.63], [-3.82, 4.01, 48.17], [-1.38, 6.45, 48.16], [-1.19, 3.81, 47.96], [1.25, 1.38, 47.96], [1.34, 3.9, 47.79], [-1.27, 1.29, 47.79], [0.04, 7.86, 46.73], [-1.28, 3.9, 45.27], [-3.92, 6.55, 45.27], [1.35, 3.91, 45.2], [3.98, 6.54, 45.2], [-1.29, 9.18, 45.13], [1.35, 6.53, 45.13], [-2.6, 5.23, 43.67], [1.36, 3.92, 42.61], [3.97, 6.53, 42.61], [3.89, 4.01, 42.44], [1.44, 6.44, 42.44], [1.26, 9.08, 42.24], [-1.19, 6.64, 42.23], [-1.19, 9.08, 39.77], [1.25, 6.64, 39.77], [-3.82, 4.01, 39.57], [-1.38, 6.45, 39.56], [-1.29, 3.92, 39.39], [-3.9, 6.53, 39.39], [2.66, 5.23, 38.34], [1.35, 9.15, 36.85], [-1.28, 6.55, 36.86], [-1.3, 3.95, 36.83], [-3.89, 6.49, 36.84], [1.32, 3.86, 36.77], [-1.25, 1.32, 36.77], [0.01, 7.88, 35.18], [-1.23, 3.89, 34.21], [-3.96, 6.55, 34.22], [1.37, 3.85, 34.17], [-1.3, 1.32, 34.17], [3.9, 4.04, 33.74], [1.42, 6.41, 33.77]], "relaxed_positions_A": [[-2.64, 5.27, 7.27], [1.22, 1.54, 7.53], [-1.23, 9.0, 7.53], [-0.0, 0.0, 8.86], [2.63, 2.63, 8.91], [1.36, 3.93, 10.26], [-1.36, 6.61, 10.26], [0.0, 2.63, 11.54], [-2.63, 5.27, 11.56], [3.99, 3.99, 12.86], [1.28, 1.28, 12.86], [2.63, 2.63, 14.2], [0.0, 0.0, 14.2], [-1.28, 6.54, 15.55], [1.28, 3.99, 15.55], [-2.63, 5.26, 16.85], [0.0, 2.63, 16.85], [1.36, 1.36, 18.15], [3.91, 3.91, 18.15], [0.0, 0.0, 19.49], [2.63, 2.63, 19.49], [1.36, 3.91, 20.84], [-1.36, 6.62, 20.84], [0.0, 2.63, 22.14], [-2.63, 5.26, 22.14], [3.99, 3.99, 23.44], [1.28, 1.28, 23.44], [2.63, 2.63, 24.78], [0.0, 0.0, 24.78], [-1.28, 6.54, 26.13], [1.28, 3.99, 26.13], [-2.63, 5.26, 27.4], [0.01, 2.62, 27.42], [-3.92, 6.57, 28.7], [-1.38, 9.13, 28.76], [0.07, 10.43, 30.08], [-2.61, 7.77, 30.09], [1.14, 3.7, 31.33], [-1.34, 6.63, 31.5], [2.39, 5.41, 31.7], [2.62, 5.27, 7.27], [1.22, 6.8, 7.53], [-1.23, 3.74, 7.53], [-0.0, 5.27, 8.86], [-2.63, 2.63, 8.91], [-3.9, 3.93, 10.26], [3.9, 6.61, 10.26], [0.0, 7.89, 11.54], [2.63, 5.27, 11.56], [-1.28, 3.99, 12.86], [1.28, 6.54, 12.86], [-2.63, 2.63, 14.2], [0.0, 5.26, 14.2], [-1.28, 1.28, 15.55], [-3.99, 3.99, 15.55], [2.63, 5.26, 16.85], [0.0, 7.89, 16.85], [1.36, 6.62, 18.15], [-1.36, 3.91, 18.15], [0.0, 5.26, 19.49], [-2.63, 2.63, 19.49], [-3.91, 3.91, 20.84], [-1.36, 1.36, 20.84], [0.0, 7.89, 22.14], [2.63, 5.26, 22.14], [-1.28, 3.99, 23.44], [1.28, 6.54, 23.44], [-2.63, 2.63, 24.78], [0.0, 5.26, 24.78], [-1.28, 1.28, 26.13], [-3.99, 3.99, 26.13], [2.63, 5.26, 27.45], [-0.0, 7.9, 27.44], [1.39, 6.66, 28.75], [-1.33, 3.94, 28.68], [-0.07, 5.35, 30.06], [-2.64, 2.76, 30.08], [1.36, 9.14, 31.5], [-1.22, 1.47, 31.32], [-2.6, 5.23, 32.85], [-1.16, 3.79, 56.75], [1.23, 1.4, 56.76], [1.35, 3.91, 56.13], [3.98, 6.54, 56.13], [3.92, 3.97, 56.2], [1.41, 6.48, 56.2], [-2.6, 5.23, 55.33], [1.4, 3.95, 53.59], [3.94, 6.5, 53.59], [-1.22, 9.11, 53.63], [1.3, 6.59, 53.63], [-3.88, 3.94, 53.58], [-1.31, 6.51, 53.58], [0.03, 2.6, 52.1], [-1.27, 9.16, 51.04], [1.34, 6.55, 51.04], [1.25, 9.08, 50.86], [-1.18, 6.64, 50.86], [-1.38, 4.01, 50.66], [-3.82, 6.45, 50.66], [-3.81, 4.01, 48.19], [-1.38, 6.45, 48.19], [-1.19, 3.81, 47.99], [1.26, 1.38, 47.99], [1.34, 3.9, 47.81], [-1.27, 1.29, 47.81], [0.04, 7.86, 46.76], [-1.28, 3.9, 45.3], [-3.92, 6.55, 45.3], [1.35, 3.91, 45.23], [3.98, 6.54, 45.23], [-1.29, 9.18, 45.15], [1.35, 6.53, 45.15], [-2.6, 5.23, 43.7], [1.36, 3.92, 42.64], [3.97, 6.53, 42.64], [3.89, 4.01, 42.47], [1.44, 6.44, 42.46], [1.26, 9.08, 42.26], [-1.18, 6.64, 42.26], [-1.19, 9.08, 39.8], [1.25, 6.64, 39.8], [-3.81, 4.01, 39.59], [-1.38, 6.45, 39.59], [-1.29, 3.92, 39.42], [-3.9, 6.53, 39.41], [2.66, 5.23, 38.34], [1.35, 9.16, 36.89], [-1.28, 6.56, 36.89], [-1.3, 3.95, 36.84], [-3.89, 6.5, 36.84], [1.33, 3.87, 36.78], [-1.25, 1.32, 36.78], [0.02, 7.88, 35.2], [-1.24, 3.91, 34.22], [-3.95, 6.54, 34.23], [1.37, 3.85, 34.13], [-1.28, 1.33, 34.13], [3.9, 4.05, 33.76], [1.43, 6.42, 33.8]], "largest_force_eV_per_A": 0.059}, "notes_on_the_results": {"known_limit": "Our DFT code often warns that a k-mesh, which is shifted off Γ, lacks the crystal's symmetry. For 107 bulk crystals with that warning, the HSE06 gaps were within 0.1 eV of VASP's. Its effect on the slabs is untested. ", "warnings": ["Cu₂ZnGeS₄'s bare levels, and so the dipole, are those of its partly filled plane, and may be far from a real surface's. So may the line-up, where the crystals hardly bond.", "In r²SCAN's narrower gaps the two crystals' bands overlap, so charge that passes between them may make the offsets too small."]}, "run_times": ["structure search with the learned potential PET-MAD and D3 (140 atoms): 395 s on 16 vCPUs (AMD EPYC).", "r²SCAN+rVV10 potentials and edges of a bulk crystal in our DFT code, 2 runs (8 to 40 atoms): 7 to 16 s each on 16 vCPUs (AMD EPYC).", "HSE06 band edges of a bulk crystal in our DFT code (8 atoms): 18 s on 16 vCPUs (AMD EPYC).", "HSE06 band edges of a bulk crystal in our DFT code (40 atoms): 16 s on 60 vCPUs (AMD EPYC).", "r²SCAN+rVV10 relaxation of a slab in our DFT code, 3 runs (60 to 140 atoms): 68 to 176 s each on 16 vCPUs (Intel Xeon).", "r²SCAN+rVV10 single point of a slab in our DFT code, 3 runs (60 to 140 atoms): 53 to 290 s each on 16 vCPUs (AMD EPYC, Intel Xeon)."]}